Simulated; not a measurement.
{"formula": "Sr3AlP3", "space_group": "Pnma", "property": "lattice thermal conductivity", "of": {"temperature_K": 600}, "method": {"name": "the phonons' Boltzmann equation with three-phonon, four-phonon and isotope scattering, and wave-like tunnelling between branches, on forces from r²SCAN+rVV10", "program": "The DFT code, phono3py 4.13 and FourPhonon 1.3, with our own scripts for the force constants", "known_error": "In our test of r²SCAN near 300 K on 44 crystals that are bonded in three dimensions, it lay typically 13% above single crystals' measured values and 50% above polycrystals', and one in ten was off by a factor of 2."}, "notes": ["The crystal is taken as perfectly ordered, and any mixing of its elements on one kind of site, as in a solid solution, would usually lower the conductivity, and greatly if their masses differ widely.", "The conductivity is a mean over directions, for the perfect lattice as it is at 0 K, whether or not that survives to this temperature.", "The force constants were fitted to the forces in 50 randomly displaced supercells, with Born charges found by perturbation theory with r²SCAN.", "The strongest bonds set the cubic forces' share, which says little of a loosely held atom.", "The carriers' medians are weighted by the heat that each mode carries, and that of the free path needn't be the product of the other two. These medians follow whichever modes still carry the heat, so more scattering can raise them.", "The carriers' speed along a direction is only its part that way, and the figures that name no direction are of the mean.", "Branches are counted from the lowest at each wavevector.", "The phonons' mesh has 195 wavevectors, and a listed mode's share of the heat is that of all its equivalent wavevectors together. The modes nearest Γ also stand for the longer waves that the mesh misses, so their shares, and those of the lowest frequencies, depend on the mesh.", "Tunnelling between branches is in the conductivity, and is left out of the shares of the heat and of the medians.", "An element's sites are numbered in the order in which the structure lists them.", "Wavevectors q are in the reciprocal axes of the conventional cell."], "caution": "The crystal's structure or ground state is in some doubt; see the notes after the results.", "values": {"conductivity_W_per_m_K": 1.4, "conductivity_by_axis_W_per_m_K": {"a": 0.97, "b": 2.1, "c": 1.1}, "isotopically_pure_conductivity_W_per_m_K": 1.4, "conductivity_in_100_nm_grains_W_per_m_K": 1.1, "conductivity_by_axis_within_one_100_nm_grain_W_per_m_K": {"a": 0.74, "b": 1.8, "c": 0.84}, "frequency_below_which_heat_is_carried_in_100_nm_grains_cm-1": {"50%": 58, "90%": 184}, "percent_of_heat_by_the_lowest_three_branches_in_100_nm_grains": 43, "lattice_thermal_diffusivity_mm2_per_s": 0.89, "isochoric_heat_capacity_MJ_per_m3_K": 1.56, "heat_carriers": {"median_free_path_nm": 12, "median_speed_km_per_s": 2.3, "median_lifetime_ps": 5.3, "percent_of_heat_capacity_that_carries_half_the_heat": 0.87}, "heat_carriers_along_the_best_direction": {"median_speed_km_per_s": 1.6, "median_lifetime_ps": 3.4, "percent_of_heat_capacity_that_carries_half_the_heat": 1.8}, "heat_carriers_along_the_worst_direction": {"median_speed_km_per_s": 2.1, "median_lifetime_ps": 8.3, "percent_of_heat_capacity_that_carries_half_the_heat": 0.17}, "frequency_below_which_heat_is_carried_cm-1": {"50%": 50, "90%": 154}, "percent_of_heat_by_frequency_cm-1": {"0 to 25": 19, "25 to 50": 30, "50 to 75": 23, "75 to 100": 10, "100 to 125": 5, "125 to 150": 2, "150 to 175": 1, "175 to 200": 3, "200 to 225": 1, "over 225": 5}, "percent_of_heat_by_branch": {"1": 19, "2": 18, "3": 15, "4": 4, "5": 5, "6": 3, "7 to 84": 35}, "modes_that_carry_the_most_heat": [{"branch": 3, "at": "q = (0, 1/13, 0)", "equivalent_wavevectors": 2, "frequency_cm-1": 33, "speed_km_per_s": 5.3, "lifetime_ps": 17, "percent_of_heat": 4.0}, {"branch": 2, "at": "q = (1/5, 0, 0)", "equivalent_wavevectors": 2, "frequency_cm-1": 16, "speed_km_per_s": 2.9, "lifetime_ps": 62, "percent_of_heat": 3.5}, {"branch": 3, "at": "q = (1/5, 0, 0)", "equivalent_wavevectors": 2, "frequency_cm-1": 22, "speed_km_per_s": 3.8, "lifetime_ps": 33, "percent_of_heat": 3.3}, {"branch": 1, "at": "q = (0, 0, 1/3)", "equivalent_wavevectors": 2, "frequency_cm-1": 24, "speed_km_per_s": 2.8, "lifetime_ps": 31, "percent_of_heat": 3.0}, {"branch": 3, "at": "q = (1/5, 1/13, 0)", "equivalent_wavevectors": 4, "frequency_cm-1": 40, "speed_km_per_s": 4.8, "lifetime_ps": 8.6, "percent_of_heat": 2.8}, {"branch": 1, "at": "q = (1/5, 1/13, 0)", "equivalent_wavevectors": 4, "frequency_cm-1": 21, "speed_km_per_s": 2.4, "lifetime_ps": 29, "percent_of_heat": 2.4}, {"branch": 3, "at": "q = (0, 0, 1/3)", "equivalent_wavevectors": 2, "frequency_cm-1": 39, "speed_km_per_s": 4.1, "lifetime_ps": 10, "percent_of_heat": 2.2}, {"branch": 5, "at": "q = (0, 1/13, 1/3)", "equivalent_wavevectors": 4, "frequency_cm-1": 51, "speed_km_per_s": 4.4, "lifetime_ps": 5.6, "percent_of_heat": 2.0}], "heat_capacity_weighted_anharmonic_linewidth_percent_of_frequency": 3.6, "cubic_forces_at_classical_thermal_displacements_percent_of_harmonic": 26, "four_phonon_percent_of_heat_carrying_phonons_scattering": 8, "tunnelling_percent_of_conductivity": 16}, "structure": {"cell": {"a": 12.731, "b": 4.245, "c": 13.507}, "sites": [["Sr", "4c", 0.0798, 0.25, 0.1038], ["Sr", "4c", 0.276, 0.25, 0.2953], ["Sr", "4c", 0.3635, 0.25, -0.0005], ["Al", "4c", 0.0565, 0.25, 0.7049], ["P", "4c", 0.0375, 0.25, 0.3446], ["P", "4c", 0.0887, 0.25, 0.8794], ["P", "4c", 0.2293, 0.25, 0.6286]], "relaxed_in": "r²SCAN+rVV10", "starting_structure": "a guess, made by putting other elements into another crystal's structure, and relaxing or resizing it with learned potentials"}, "ground_state": {"method": "r²SCAN+rVV10", "program": "dft", "energy_above_hull_meV_per_atom": 17, "magnetic_order": "none"}, "notes_on_the_results": {"notes": ["The conductivity would be 8% higher without four-phonon scattering, and 1% lower in the relaxation-time approximation.", "Our own correction for the longest sound waves, which phono3py's mesh samples poorly, gives 12% of the conductivity.", "The grains' walls are taken to scatter every phonon. The conductivity in grains includes 0.23 W/(m K) of tunnelling, which was calculated again with the walls' scattering added to the modes' widths. The values by axis within one grain include tunnelling.", "Tunnelling isn't calculated again for the mean values without four-phonon scattering and with one isotope of each element, but is held at 0.23 W/(m K).", "By the fitted force constants, the lowest optical mode at Γ is 49 cm⁻¹, with 86% of its kinetic energy on Sr (36% on Sr2 and 31% on Sr3) and 14% on P; and the lowest mode of the waves that double the cell, at q = (1/2, 0, 0), is 34 cm⁻¹, with 78% of its kinetic energy on Sr (36% on Sr3 and 22% on Sr2) and 18% on P. Under 40 cm⁻¹ the fit can be off by tens of cm⁻¹, and can hide a weak instability. A mode can be low because its atoms are heavy, so these shares needn't show which atom is held most loosely.", "A separate calculation of its harmonic spectrum, by frozen waves, found no imaginary mode at its own wavevectors.", "The remaining notes are on the crystal's structure and ground state.", "The crystal lies 17 meV per atom above another structure of this formula, one built by analogy with a form of Sr₃GaP₃, in space group Cmce.", "At its size, the gap in r²SCAN+rVV10 is typically 20 to 40% too narrow, by our tests, and can be under half the real one."]}, "run_times": {"this_property": ["Drawing of randomly displaced supercells: 2 s on 4 vCPUs (AMD EPYC).", "r²SCAN+rVV10 single point, 54 runs: from 11 s (112 atoms, 2 k-points) to 4.2 min (140 atoms, 2×2×2 k-mesh) on 16 vCPUs, summing to 47 min.", "r²SCAN DFPT permittivity and Born charges with their ground state (28 atoms, 32 k-points, 108-point k-mesh for the density and further k-points of its own for the field's response): 2.2 min on 16 vCPUs (AMD EPYC).", "phono3py and FourPhonon, phonon Boltzmann transport with three-phonon scattering and randomly sampled four-phonon processes, after a fit of force constants to given forces (28 atoms, 195 three-phonon q-points): 6.3 min on 16 vCPUs (Intel Xeon).", "Together these used 15 vCPU-hours."]}}